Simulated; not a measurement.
{"formula": "BaPt2S4", "space_group": "P2_1/m", "property": "Bader charges", "method": {"name": "r²SCAN, with Bader's analysis of the density", "program": "our DFT code", "known_error": "In our tests on over 100 crystals, our DFT code's and VASP's mean charges of an element differed by 0.01 e in the median, and by about 0.3 e at most, in perchlorates, where our DFT code's match a calculation with all the electrons."}, "notes": ["Sites are numbered by element in the order of the structure's list, and are given only where an element's atoms differ by 0.05 e or more.", "A Bader charge is not an oxidation state: in a salt it's usually smaller, and in an alloy it also counts how the atoms share the space.", "Our own script averages the atoms' charges, and gives any maximum of the density on a bond between two like atoms of a non-metal or metalloid to those atoms.", "The values leave out spin–orbit coupling.", "The remaining notes are on the crystal's structure and ground state.", "The gap in r²SCAN is typically 20 to 30% too narrow, by our tests."], "values": {"mean_charges_e": {"Ba": 1.53, "Pt": 0.21, "S": -0.49}, "charges_of_unlike_sites_e": {"Pt1": 0.18, "Pt2": 0.23, "S1": -0.26, "S2": -0.65, "S3": -0.52}, "mean_basin_volumes_Å3": {"Ba": 26.9, "Pt": 21.6, "S": 22.1}}, "structure": {"cell": {"a": 6.868, "b": 6.919, "c": 7.087, "beta": 109.72}, "sites": [["Ba", "2e", 0.2799, 0.25, 0.4939], ["Pt", "2a", 0, 0, 0], ["Pt", "2e", 0.5094, 0.25, 0.005], ["S", "2e", 0.0162, 0.25, 0.7861], ["S", "2e", 0.7877, 0.25, 0.5028], ["S", "4f", 0.3605, 0.0037, 0.1334]], "relaxed_in": "r²SCAN", "starting_structure": "a guess, made by putting other elements into another crystal's structure, and relaxing or resizing it with learned potentials"}, "ground_state": {"method": "r²SCAN", "program": "our DFT code", "energy_above_hull_meV_per_atom": 0, "magnetic_order": "none"}, "run_times": {"this_property": ["Our DFT code, r²SCAN single point with Bader charges (14 atoms, 150 k-points): 10 s on 16 vCPUs (AMD EPYC)."]}}